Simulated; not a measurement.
{"material": "amorphous Sb₂₄S₇₆", "family": "chalcogenide glasses", "design": {"Ge": 0, "As": 0, "Sb": 24, "Si": 0, "Ga": 0, "chalcogens": {"S": 100}}, "nominal_atomic_percent": {"Sb": 24, "S": 76.0}, "method": "One small cell of this glass. Two learned potentials were used, both NEPs fitted to r²SCAN-D3. The second is the first, fitted further with 1,739 structures of Sb with S, Se or Te. The second quenched this cell from the melt, at the density of its own larger glasses. The first's quench, which is also among the runs, only gave the glass's own record its density. r²SCAN-D3 in the DFT code relaxed the atoms without spin, with the volume held, and HSE06 was run on the result. A gap lies between a cell's highest filled and lowest empty levels at Γ. The gap without tail states leaves about four orbitals per hundred atoms out of each band. The formation energy is from the elements' crystals, with no correction. The quench is many orders of magnitude faster than any real melt's, and the glass has no hydrogen or pores, so a deposited film may be denser or lighter. This composition may crystallise or unmix when it is really melted. The potentials' structures are approximate, which can leave the gaps a little too narrow, and the second's haven't been compared with measurements. No glass with Sb and without Ge was compared with measurements.", "check_against_measurements": "None of these values has been checked against measurements.", "atoms_in_the_cell": {"S": 63, "Sb": 20}, "shows_crystalline_order": false, "formation_energy_ev_per_atom": -0.091, "r2scan_gap_ev": null, "r2scan_gap_without_tail_states_ev": 2.045, "hse06_gap_ev": null, "hse06_gap_without_tail_states_ev": 2.637, "relaxation": {"converged": true, "largest_force_left_ev_per_angstrom": 0.027}, "structure_from_the_learned_potential": {"cubic_cell_side_angstrom": 13.249, "positions_angstrom": {"S": [[11.426, 3.222, 10.932], [10.814, 3.613, 3.324], [0.796, 0.173, 2.423], [0.343, 3.523, 5.715], [3.504, 6.754, 8.791], [12.877, 8.551, 1.149], [12.88, 4.725, 1.187], [0.024, 9.225, 6.09], [7.066, 4.214, 12.257], [6.726, 8.599, 3.812], [4.869, 8.201, 8.311], [8.804, 12.722, 8.956], [9.173, 2.566, 4.016], [10.632, 11.213, 13.136], [10.619, 9.997, 9.486], [7.726, 7.624, 9.839], [6.353, 10.82, 13.093], [12.198, 9.061, 2.999], [0.696, 9.475, 4.244], [8.122, 1.952, 2.368], [0.608, 9.933, 11.327], [4.297, 5.036, 1.037], [0.081, 13.078, 5.613], [6.957, 2.714, 8.927], [4.243, 8.977, 6.512], [2.846, 6.473, 1.414], [7.226, 11.882, 4.938], [4.878, 5.471, 5.438], [9.92, 8.817, 5.436], [9.656, 6.915, 2.306], [3.914, 0.705, 0.487], [3.537, 12.146, 10.236], [4.063, 0.535, 9.148], [3.232, 12.044, 0.806], [3.146, 10.603, 7.075], [3.859, 3.766, 10.874], [3.036, 2.683, 3.512], [10.749, 1.435, 6.896], [7.305, 11.825, 1.354], [0.81, 1.796, 8.678], [0.274, 5.571, 12.699], [10.619, 6.194, 8.15], [0.826, 5.121, 9.223], [9.118, 10.779, 8.341], [11.498, 1.428, 0.787], [3.005, 5.974, 4.704], [11.932, 13.059, 7.099], [9.238, 12.049, 5.13], [3.32, 7.315, 3.2], [3.786, 12.121, 5.851], [7.054, 7.7, 0.297], [10.194, 12.287, 3.341], [10.62, 7.058, 11.756], [8.507, 0.962, 11.794], [0.384, 7.276, 6.699], [0.644, 0.283, 11.865], [2.367, 12.13, 2.672], [6.362, 2.977, 2.512], [7.994, 12.484, 10.86], [8.256, 5.708, 5.389], [6.563, 4.683, 8.468], [5.574, 9.092, 0.598], [5.485, 1.919, 5.931]], "Sb": [[4.984, 1.18, 3.612], [7.676, 8.057, 6.025], [2.002, 2.084, 1.35], [13.104, 10.878, 0.216], [5.107, 5.648, 11.946], [9.239, 5.714, 10.193], [1.714, 1.591, 6.346], [10.618, 3.702, 0.784], [11.259, 0.799, 11.677], [5.891, 2.296, 11.178], [12.674, 7.21, 9.06], [1.015, 12.004, 10.003], [7.252, 6.513, 2.64], [10.483, 6.538, 4.622], [4.178, 4.555, 7.682], [9.166, 9.012, 11.322], [0.624, 3.583, 11.206], [9.348, 10.435, 1.91], [5.758, 13.016, 7.116], [12.282, 3.321, 7.792]]}}, "structure_relaxed_by_dft": {"cubic_cell_side_angstrom": 13.249, "positions_angstrom": {"S": [[11.483, 3.108, 11.052], [10.472, 3.422, 3.269], [0.798, 13.18, 2.459], [0.259, 3.384, 5.904], [3.607, 6.901, 8.766], [0.02, 8.304, 1.309], [12.853, 4.799, 1.106], [13.058, 9.293, 6.222], [6.944, 4.627, 12.255], [6.759, 8.783, 3.456], [4.851, 8.218, 7.839], [9.05, 13.089, 8.921], [9.145, 1.836, 3.178], [10.868, 10.854, 13.119], [10.695, 10.17, 9.394], [7.686, 7.813, 9.515], [6.68, 11.013, 13.093], [12.229, 8.784, 2.979], [0.5, 9.541, 4.395], [7.57, 2.338, 2.0], [0.862, 9.762, 11.43], [4.043, 4.957, 0.877], [0.505, 12.928, 6.133], [6.926, 2.726, 9.047], [3.899, 8.887, 6.132], [2.659, 6.354, 1.5], [7.884, 11.86, 5.013], [4.755, 5.363, 5.464], [9.981, 8.748, 5.223], [9.6, 6.748, 2.0], [3.94, 0.814, 0.871], [3.55, 12.092, 10.417], [3.925, 0.601, 9.379], [3.409, 12.059, 1.105], [2.878, 10.59, 6.616], [3.916, 3.966, 10.69], [2.941, 2.38, 3.992], [10.576, 0.668, 5.815], [7.604, 11.863, 1.464], [0.827, 1.806, 8.986], [0.067, 5.723, 12.578], [10.579, 6.053, 8.007], [0.613, 5.024, 9.167], [9.165, 11.14, 8.377], [11.566, 1.383, 0.837], [2.888, 5.912, 4.713], [11.996, 0.046, 7.111], [9.831, 11.904, 5.134], [3.351, 7.244, 3.209], [3.999, 12.193, 5.982], [6.826, 7.763, 0.121], [10.696, 12.116, 3.214], [10.377, 7.141, 11.604], [8.48, 1.316, 11.886], [0.356, 7.316, 6.777], [0.547, 0.055, 12.025], [2.487, 12.071, 2.912], [6.14, 3.24, 3.172], [7.938, 12.96, 10.758], [8.112, 5.859, 5.176], [6.545, 4.601, 8.356], [5.549, 9.383, 0.351], [5.669, 1.755, 6.267]], "Sb": [[5.094, 1.137, 3.91], [7.638, 8.259, 5.693], [1.926, 2.011, 1.77], [0.089, 10.653, 0.337], [4.874, 5.913, 11.969], [8.999, 5.818, 10.004], [1.899, 1.736, 6.674], [10.648, 3.687, 0.762], [11.278, 0.662, 11.792], [5.956, 2.531, 11.354], [12.462, 7.196, 8.985], [1.07, 11.861, 10.123], [7.161, 6.606, 2.444], [10.385, 6.458, 4.34], [4.111, 4.617, 7.803], [9.08, 9.171, 11.087], [0.65, 3.649, 11.344], [9.541, 10.309, 1.956], [5.608, 13.019, 7.68], [12.31, 3.251, 8.043]]}}, "notes_on_the_results": {"why_null": "Values of r2scan_gap_ev and hse06_gap_ev that aren't known to be sound are left out."}, "run_times": ["the first learned potential's quench at 0.5 K/ps in LAMMPS, 4 melts to a run, 4 runs (400 atoms): 8,024 to 8,040 s each on 4 vCPUs (AMD EPYC).", "the second learned potential's quench at 0.5 K/ps in LAMMPS, 16 melts to a run: 7,956 s on 16 vCPUs (AMD EPYC).", "the second learned potential's quench of small cells in LAMMPS, 6 cells to a run: 121 s on 8 vCPUs (AMD EPYC).", "r²SCAN-D3 relaxation of the atoms in the DFT code, 6 cells to a run: 632 s on 16 vCPUs (Intel Xeon).", "HSE06 single point, 6 cells to a run: 184 s on 16 vCPUs (Intel Xeon).", "r²SCAN-D3 single point, 6 cells to a run: 61 s on 16 vCPUs (Intel Xeon)."]}